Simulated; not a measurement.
{"series": "Competing phases: perovskite ATiO₃ with 2 Ca for A and 2 Zr for Ti in 8 formula units, with its cations in a quasi-random order, stress-free", "what_changes": "A", "about": "These values are gathered from the members' own records, and the series may have further members that aren't given here. A pair of members is compared in the methods that have both. The methods disagree on it if two put it in opposite orders, each by more than any stated margin, and it's otherwise too close to tell if one is within that margin. Signs are counted likewise. A percentage is null where the mean size is within the margin. Agreement between methods doesn't show that they're right.", "quantities": [{"quantity": "its energy over the compounds into which it could split, in meV per formula unit", "methods_and_checks": ["DFT in VASP at 0 K, in small ordered cells, from structures that the learned potential PET-MAD proposed. Each functional has its own relaxations, but for HSE06, which is on the r²SCAN+rVV10 structures. For such cells it has no check against measurements. A doped cell is one arrangement in one shape of cell, either of which can decide the sign of a change."], "members": [{"member": "Ba", "note": "As the cell repeats, its added Ca and Zr atoms form endless rows of sites under 4 Å apart.", "r²SCAN+rVV10": 120.5, "PBEsol": 117.8, "LDA": 148.3, "HSE06": 84.3}, {"member": "Sr", "note": "As the cell repeats, its added Ca and Zr atoms form endless rows of sites under 4 Å apart. ", "r²SCAN+rVV10": 116.6, "PBEsol": 101.7, "LDA": 118.7, "HSE06": 104.6}], "agreement": {"margin": 1.5, "all methods": {"on_each_member's_sign": {"agree": 2, "disagree": 0}, "on_each_pair's_order": {"agree": 0, "disagree": 1}}, "PBEsol against r²SCAN+rVV10": {"on_each_member's_sign": {"agree": 2, "disagree": 0}, "on_each_pair's_order": {"agree": 1, "disagree": 0}, "mean_difference": -8.8, "mean_absolute_difference_as_percent_of_the_mean_size": 7.4, "mean_absolute_difference_in_changes_between_members_as_percent_of_their_mean_size": 312.8}, "LDA against r²SCAN+rVV10": {"on_each_member's_sign": {"agree": 2, "disagree": 0}, "on_each_pair's_order": {"agree": 1, "disagree": 0}, "mean_difference": 15.0, "mean_absolute_difference_as_percent_of_the_mean_size": 12.6, "mean_absolute_difference_in_changes_between_members_as_percent_of_their_mean_size": 659.0}, "HSE06 against r²SCAN+rVV10": {"on_each_member's_sign": {"agree": 2, "disagree": 0}, "on_each_pair's_order": {"agree": 0, "disagree": 1}, "mean_difference": -24.1, "mean_absolute_difference_as_percent_of_the_mean_size": 20.3, "mean_absolute_difference_in_changes_between_members_as_percent_of_their_mean_size": 620.5}}}]}